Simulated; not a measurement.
{"property": "local vibrational modes of a defect", "host": "α-quartz SiO₂", "formula": "SiO2", "defect": "an interstitial C", "symbol": "C_i", "charge": "0", "space_group_of_the_host": "P3_221", "series": ["Local modes of an interstitial atom in α-quartz SiO₂", "Local modes of C_i in α-quartz SiO₂, by charge", "Local modes of C_i(0) across hosts"], "method": "Every value is calculated by DFT, and not measured, in the plane-wave PAW program VASP 6.6.1, and is in the meta-GGA r²SCAN unless it's under another method's name. The cell has 72 sites, on the lattice of r²SCAN in our DFT code, with one mean-value k-point, a cutoff of 500 eV and the PAW files C_GW_new, O_GW_new and Si. Each run began with a rough one in PBEsol. The form and spin that it starts from were the lowest at this charge in HSE06, in a search of many sites, shapes and spins in our DFT code, in which this charge is stable for some Fermi levels. That leaves out states whose carrier spreads into the host's bands. Such a search misses a lower form in about 4% of cases. r²SCAN relaxed that start, and moved the light atom (C#1) by ±0.02 Å along three axes. The other force constants began as the perfect supercell's in r²SCAN, with guessed springs for new bonds. Those that a local mode needs were then calculated, by further moves along it, until at least 95% of it lay along calculated moves. That analysis is by our own code. To compare methods, the screened hybrid HSE06 and the GGAs PBEsol and RPBE were each set to relax the defect in that cell, and to move it there along the highest of those modes, up to three (only the highest of a degenerate set), allowing for a small change in their shape. All keep that one lattice. Each method's own would change its values. There is no dispersion term, spin–orbit coupling, temperature or zero-point expansion of the lattice.", "lab_check": "For modes of heavier atoms, r²SCAN passed a check against 45 measured lines in semiconductors, with none in an oxide. It found no mode for one. Its harmonic values of the rest were 2.0% off on average and 9% at worst, and its changes between defects in one host were 8% off, with the right sign in 269 of the 270 that were over 3%. HSE06 was about 2% off, and PBEsol and RPBE 3 to 4% too low. Over both H and heavier atoms, 45 isotope shifts were 4.6% off. Most of the measured lines were read in abstracts, reviews and tables, and no mode in a gap of the host's bands was among them.", "known_error": "In 95 defects in oxides, nitrides and other crystals with wide gaps, a cell of about twice this size changed local modes by 0.5% on average and 2.6% at most, but for one that relaxed otherwise. A 2×2×2 k-mesh changed those of about 120 defects by 0.2% on average and 3% at most. Harder PAW files at 950 eV changed 115 defects' modes by 0.5% on average and 7% at most. Moving every atom changed three defects' by at most 0.2%. A mode near a band's edge can count as local in one cell and not in another, and one can be missed if it's weakly localised, above all in a gap, or if it lies mostly on a displaced neighbour. Under 1,000 cm⁻¹ HSE06's values, which come from its forces, are now and then rough. ", "definitions": "A local mode here lies outside the perfect crystal's phonon bands (over 1% above their top, or in a gap and 2.5% clear of them), and has at least 30% of its kinetic energy on the light atoms and their neighbours. The defect's other atoms may have modes of their own, which are given apart, and only where they were calculated and lie over 2% above the bands. The point group is that of the atoms within about 3 Å of the defect, to 0.05 Å. Modes that it makes degenerate are given as one, at their mean, since the cell's shape and its k-points can split them, and can lower the point group too. Wavenumbers are harmonic unless they're called anharmonic, and are for each element's commonest isotope. Whether a mode shows in infrared absorption or Raman scattering isn't calculated. A light atom's force constants and own wavenumbers are with every other atom held, along its three principal axes, and aren't lines of a spectrum. Its quartiles are those of the wavenumbers among which its kinetic energy along that axis is shared once all atoms move. Inside the host's bands these are rough, since they rest mostly on the perfect crystal's force constants, and are no sharp lines. A small v is a vacancy.", "notes": ["In its shape's description a list of an atom's neighbours stops at twelve, so more can lie within its range of lengths."], "structure_in_r²SCAN": {"shape": "One O lies between the sites, with 1 C at 1.23 Å, 4 Si at 2.52 to 2.92 Å and 7 O at 2.56 to 3.02 Å. One C lies on a 2-fold site of O, with 1 O at 1.23 Å and 2 Si at 1.87 Å. Those two atoms are 1.23 Å apart.", "point_group": "C1", "atoms_Å": {"C#1": "0.000 0.000 0.000", "O#2": "0.741 0.944 0.275", "Si#3": "-1.238 0.614 -1.257", "Si#4": "0.428 -1.628 0.814"}, "largest_force_left_eV/Å": 0.01}, "electrons_in_r²SCAN": {"net_spin_μB": 0, "least_gap_within_one_spin_at_the_k_point_eV": 2.31, "energies_of_other_net_spins_above_it_unrelaxed_eV": {"2 μB": 1.43}}, "top_of_the_host's_phonon_bands_in_r²SCAN": "1226 cm⁻¹, from the force constants of a perfect cell of 144 sites. Those lack the long-range field of the longest longitudinal optical waves, which may lie higher, or in a gap. Without that field a gap among the optical bands can also close, and a mode in it then isn't listed.", "local_modes": [{"r²SCAN_wavenumber_cm⁻¹": 1652, "degeneracy": 1, "lies": "35% above the host's phonon bands", "motion": "It mainly stretches O#2–C#1.", "shares_of_its_kinetic_energy": {"C#1": 0.56, "O#2": 0.44}, "moves_for_a_longest_of_1": {"C#1": "-0.58 -0.78 -0.21", "O#2": "0.46 0.58 0.18"}, "changes_of_bonds_with_those_moves": {"C#1–O#2": 1.76, "C#1–Si#3": -0.28, "C#1–Si#4": -0.47}, "direction_of_C#1's_move": "78° from the c axis", "isotopes_in_r²SCAN": [{"change": "¹³C in place of ¹²C at C#1", "wavenumber_cm⁻¹": 1616, "shift_cm⁻¹": -36.1}, {"change": "¹⁸O in place of ¹⁶O at O#2", "wavenumber_cm⁻¹": 1612, "shift_cm⁻¹": -40.4}], "by_method_cm⁻¹": {"r²SCAN": 1652, "HSE06": 1727, "PBEsol": 1640, "RPBE": 1622}, "methods'_range_as_%_of_their_mean": 6.3}, {"r²SCAN_wavenumber_cm⁻¹": 1018, "degeneracy": 1, "lies": "in the gap between the host's phonon bands, from 861 to 1062 cm⁻¹", "motion": "C#1 moves to and fro between Si#3 and Si#4, lengthening one distance as it shortens the other: an asymmetric stretch.", "shares_of_its_kinetic_energy": {"C#1": 0.69, "Si#3": 0.08, "Si#4": 0.08}, "moves_for_a_longest_of_1": {"C#1": "0.53 -0.59 0.61", "O#2": "-0.07 0.03 -0.07", "Si#3": "-0.08 0.17 -0.13", "Si#4": "-0.13 0.13 -0.13"}, "changes_of_bonds_with_those_moves": {"C#1–Si#3": 1.15, "C#1–Si#4": -1.1}, "direction_of_C#1's_move": "52° from the c axis", "isotopes_in_r²SCAN": [{"change": "¹³C in place of ¹²C at C#1", "wavenumber_cm⁻¹": 990, "shift_cm⁻¹": -28.4}], "by_method_cm⁻¹": {"r²SCAN": 1018, "HSE06": 1034, "PBEsol": 991, "RPBE": 996}, "methods'_range_as_%_of_their_mean": 4.2}], "light_atoms_in_r²SCAN": [{"atom": "C#1", "neighbours_Å": {"O#2": 1.231, "Si#3": 1.868, "Si#4": 1.87}, "principal_axes": [{"axis": "-0.57 -0.80 -0.20", "force_constant_eV/Å²": 70.5, "own_wavenumber_cm⁻¹": 1264, "quartiles_cm⁻¹": [380, 1650, 1650]}, {"axis": "0.55 -0.55 0.62", "force_constant_eV/Å²": 38.5, "own_wavenumber_cm⁻¹": 934, "quartiles_cm⁻¹": [1020, 1020, 1020]}, {"axis": "-0.61 0.24 0.75", "force_constant_eV/Å²": 11.5, "own_wavenumber_cm⁻¹": 512, "quartiles_cm⁻¹": [520, 530, 560]}]}], "bonds_by_method_Å": {"C#1–O#2": {"r²SCAN": 1.231, "HSE06": 1.222, "PBEsol": 1.234, "RPBE": 1.238}}, "host_crystal": {"primitive_cell_Å": ["4.9192 0.0000 0.0000", "-2.4596 4.2602 0.0000", "0.0000 0.0000 5.4160"], "supercell_matrices": {"72 sites": [[-1, -2, -1], [1, 2, -1], [2, 0, -1]]}}, "run_times": ["r²SCAN relaxation, force constants and local modes, in VASP, in the small cell (73 atoms): 1,326 s on 16 vCPUs (AMD EPYC).", "HSE06 relaxation and displacements, in VASP, in the small cell (73 atoms): 1,738 s on 16 vCPUs (Intel Xeon).", "PBEsol relaxation and displacements, in VASP, in the small cell (73 atoms): 253 s on 16 vCPUs (AMD EPYC).", "RPBE relaxation and displacements, in VASP, in the small cell (73 atoms): 464 s on 16 vCPUs (AMD EPYC).", "r²SCAN single point at another spin, in VASP, in the small cell (73 atoms): 84 s on 16 vCPUs (AMD EPYC)."]}